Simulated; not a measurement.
{"subject": "Segregation of Ti to the Σ9 (114)[1-10] symmetric tilt boundary of Mo (bcc)", "series": ["Guests at the Σ9 (114)[1-10] symmetric tilt boundary of Mo (bcc), in which the guest changes", "Ti at the grain boundaries of Mo (bcc), in which the boundary changes", "Ti at the Σ9 (114)[1-10] symmetric tilt boundary of bcc metals, in which the host changes"], "method": "Plane-wave PAW r²SCAN, at a cutoff of 450 eV, with no spin–orbit coupling, zero-point energy or entropy. The periodic cell has 144 sites and one guest for every 0.84 nm² of the boundary, 8.9 Å from its images. Its size is fixed, and its second boundary, whose atoms are held, is 13.6 Å away. The learned potential PET-MAD proposed forms at the boundary from 25 starts. r²SCAN relaxed 7 of those forms, mostly the likeliest to be lowest. The perfect crystal, in a cell of 128 sites, was searched likewise. The starts had the guest both on sites and in holes, and an atom that it replaces goes to the perfect crystal. A guest beside a vacancy wasn't tried, and a large one may lie lower there. Relaxations ran to 0.015 eV/Å, looser than the program's default, on 5 k-points with a Gaussian smearing of 0.25 eV. Each energy is a single point on 24 k-points, at a smearing of 0.15 eV, with a search for lower electronic states, extrapolated to no smearing. In those the program solves a few k-points and interpolates to the rest, which isn't its default, and the search's trials take a coarser mesh. The other cells' meshes are about as dense. The other methods are such single points on r²SCAN's lowest structures, scaled to their own volume of Mo: PBEsol (330 eV, lengths × 0.9932) and RPBE (330 eV, lengths × 1.008). Neighbours are an element's atoms up to 1.25 times as far as its nearest. A segregation energy is a form's energy less that of the guest's lowest form in the perfect crystal, so a negative one means that the boundary binds it. Whether the guest would dissolve or precipitate isn't tested.", "known_errors": "In our tests on 14 cases in metals, twice the area moved the lowest segregation energy by 0.04 eV on average (6% of the mean size, and at most 0.20 eV), and the change in the work of separation by 0.05 eV on average (5% of the mean size, and at most 0.39 eV). Harder searches on other potentials found a form over 0.05 eV lower, in the bulk or at the boundary, in none of 40 random cases, and on the faces in 1 of 40.", "lab_check": "This sort missed its lab check, of segregation energies in metals. Differences between guests' enthalpies in one metal were off by 0.43 eV, or 139% of their measured size. The median of three of our higher-energy boundaries stood for a polycrystal. Ours is the lowest site's energy at 0 K, while a measurement is made hot, and averages over many sites.", "clean_boundary": {"method": "r²SCAN", "crystal": "bcc", "sigma": 9, "disorientation_deg": 38.94, "energy_J_m2": 2.092, "excess_volume_A": 0.28, "work_of_separation_J_m2": 4.62, "roomiest_hole_radius_A": 2.16, "roomiest_hole_radius_in_the_bulk_A": 1.76, "repeat_in_coincidence_cells": 1, "found_by": "A search of 4,079 trials on interatomic potentials, ranked by the learned PET-MAD, varied the grains' slide, the boundary's number of atoms and its repeat, at the crystal's composition. r²SCAN relaxed the lowest candidates, and this is the lowest of those that ended soundly, or the simplest that ties with it."}, "in_the_perfect_crystal": [{"form": "in place of Mo", "r²SCAN": {"site_without_the_guest": {"neighbours": "14 Mo at a mean 2.91 Å", "Voronoi_volume_A3": 15.6}, "guest_to_neighbours_A": {"Mo": [2.74, 2.74, 2.74, 2.74, 2.74, 2.74, 2.74, 2.74, 3.14, 3.14, 3.14, 3.14, 3.14, 3.14]}, "guest_Voronoi_volume_A3": 15.8, "largest_move_of_the_host_A": 0.01, "guest_Bader_charge_e": 1.2}}], "at_the_boundary": [{"form": "in place of Mo, 0.3 Å from the plane (the roomiest site)", "such_places_per_nm2": 4.75, "r²SCAN": {"site_without_the_guest": {"neighbours": "12 Mo at a mean 3.05 Å", "Voronoi_volume_A3": 19.3}, "guest_to_neighbours_A": {"Mo": [2.7, 2.95, 3.03, 3.03, 3.05, 3.07, 3.08, 3.09, 3.09, 3.14, 3.15, 3.31, 3.31, 3.33, 3.33]}, "guest_Voronoi_volume_A3": 19.7, "largest_move_of_the_host_A": 0.08, "guest_Bader_charge_e": 1.31, "segregation_energy_eV": -0.26}}, {"form": "in place of Mo, 2.9 Å from the plane", "such_places_per_nm2": 4.75, "r²SCAN": {"site_without_the_guest": {"neighbours": "14 Mo at a mean 2.91 Å", "Voronoi_volume_A3": 15.7}, "guest_to_neighbours_A": {"Mo": [2.69, 2.69, 2.72, 2.74, 2.75, 2.75, 2.79, 2.95, 3.03, 3.11, 3.11, 3.13, 3.15, 3.15]}, "guest_Voronoi_volume_A3": 15.9, "largest_move_of_the_host_A": 0.03, "guest_Bader_charge_e": 1.22, "segregation_energy_eV": 0.09}}, {"form": "in place of Mo, 2.6 Å from the plane", "such_places_per_nm2": 4.75, "r²SCAN": {"site_without_the_guest": {"neighbours": "14 Mo at a mean 2.93 Å", "Voronoi_volume_A3": 16.1}, "guest_to_neighbours_A": {"Mo": [2.69, 2.69, 2.73, 2.76, 2.76, 2.77, 2.79, 2.93, 3.07, 3.07, 3.15, 3.16, 3.16, 3.25]}, "guest_Voronoi_volume_A3": 16.3, "largest_move_of_the_host_A": 0.04, "guest_Bader_charge_e": 1.23, "segregation_energy_eV": 0.1}}, {"form": "in place of Mo, 3.6 Å from the plane", "such_places_per_nm2": 4.75, "r²SCAN": {"site_without_the_guest": {"neighbours": "13 Mo at a mean 2.89 Å", "Voronoi_volume_A3": 15.7}, "guest_to_neighbours_A": {"Mo": [2.67, 2.72, 2.74, 2.75, 2.75, 2.75, 2.75, 2.78, 3.13, 3.13, 3.14, 3.15, 3.15]}, "guest_Voronoi_volume_A3": 15.8, "largest_move_of_the_host_A": 0.08, "guest_Bader_charge_e": 1.18, "segregation_energy_eV": 0.18}}, {"form": "in place of Mo, 2.1 Å from the plane", "such_places_per_nm2": 4.75, "r²SCAN": {"site_without_the_guest": {"neighbours": "13 Mo at a mean 2.90 Å", "Voronoi_volume_A3": 16.2}, "guest_to_neighbours_A": {"Mo": [2.61, 2.66, 2.74, 2.76, 2.76, 2.82, 2.95, 2.95, 3.1, 3.11, 3.16, 3.16, 3.19]}, "guest_Voronoi_volume_A3": 16.7, "largest_move_of_the_host_A": 0.1, "guest_Bader_charge_e": 1.17, "segregation_energy_eV": 0.21}}, {"form": "in place of Mo, 1.9 Å from the plane", "such_places_per_nm2": 4.75, "r²SCAN": {"site_without_the_guest": {"neighbours": "9 Mo at a mean 2.82 Å", "Voronoi_volume_A3": 16.7}, "guest_to_neighbours_A": {"Mo": [2.59, 2.67, 2.73, 2.76, 2.76, 2.83, 2.97, 2.97, 3.1, 3.1, 3.16, 3.16, 3.19]}, "guest_Voronoi_volume_A3": 16.6, "largest_move_of_the_host_A": 0.41, "guest_Bader_charge_e": 1.17, "segregation_energy_eV": 0.24}}, {"form": "in place of Mo, on the plane (the tightest site)", "such_places_per_nm2": 4.75, "r²SCAN": {"site_without_the_guest": {"neighbours": "11 Mo at a mean 2.78 Å", "Voronoi_volume_A3": 15.1}, "guest_to_neighbours_A": {"Mo": [2.54, 2.6, 2.68, 2.68, 2.69, 2.69, 2.71, 2.96, 2.96, 3.01, 3.02]}, "guest_Voronoi_volume_A3": 15.2, "largest_move_of_the_host_A": 0.04, "guest_Bader_charge_e": 1.0, "segregation_energy_eV": 0.42}}], "lowest_form": {"segregation_energy_eV": {"r²SCAN": -0.26, "PBEsol": -0.2, "RPBE": -0.26}, "agreement": "The methods agree on the sign. In r²SCAN, PBEsol and RPBE the boundary binds the guest. They span 0.06 eV, or 23% of the largest."}, "cohesion": {"method": "The cell is parted at the weakest cut that was found for the clean boundary (others may be as weak) by 13 Å of vacuum, with a dipole correction, and relaxed. The change in the work of separation is the guest's energy on the faces less that in its lowest form at the boundary (Rice and Wang's measure), so a positive one strengthens it and a negative one embrittles it. This is ideal brittle parting, with no plasticity, and it matters only as far as the guest gathers there. r²SCAN relaxed 3 of the potential's forms on the faces.", "lab_check": "This sort passed its lab check, of the sign of a guest's effect on cohesion in metals. Most of those measurements are loose, and the size of the change is unchecked.", "with_the_guest_in_its_lowest_form_on_or_just_under_either_face": {"form": "in place of Mo, 0.5 Å beneath the outermost plane of a face, though open to the vacuum", "r²SCAN": {"site_without_the_guest": {"neighbours": "8 Mo at a mean 2.81 Å"}, "guest_to_neighbours_A": {"Mo": [2.7, 2.73, 2.74, 2.74, 2.78, 3.1, 3.1, 3.15, 3.22, 3.22]}, "largest_move_of_the_host_A": 0.19, "guest_Bader_charge_e": 1.08, "change_in_work_function_eV": -0.05, "segregation_energy_eV": -0.14}, "change_in_work_of_separation_eV_per_guest": {"r²SCAN": 0.12, "PBEsol": 0.05, "RPBE": 0.13}, "at_this_coverage": {"r²SCAN": {"J_m2": 0.02, "percent_of_the_clean_work": 0.5}}, "agreement": "In r²SCAN and RPBE it raises the work of separation of the boundary. In PBEsol the value is within 0.05 eV of zero. They span 0.08 eV, or 62% of the largest."}, "with_the_guest_left_where_that_cut_finds_it": "the same form"}, "structure": {"about": "The lowest form at the boundary, relaxed in r²SCAN, in Å, from the guest outwards. The boundary is normal to z.", "cell": [[8.912, 0.0, 0.0], [0.0, 9.452, 0.0], [0.0, 0.0, 27.294]], "atoms": "Ti 0.00 0.00 0.00; Mo 0.00 -2.70 -0.05; Mo 0.00 2.63 1.35; Mo -2.25 0.46 1.98; Mo 2.25 0.47 1.98; Mo 0.00 2.72 -1.38; Mo -2.23 2.12 -0.03; Mo 2.23 2.12 -0.03; Mo -2.25 0.54 -2.05; Mo 2.25 0.54 -2.05; Mo 0.00 -1.57 2.72; Mo 0.00 -1.49 -2.77; Mo -2.22 -2.03 -1.39; Mo 2.22 -2.02 -1.39; Mo 2.22 -2.10 1.33; Mo -2.22 -2.10 1.33; Mo 0.00 1.02 3.43; Mo 0.00 1.11 -3.47; Mo 4.45 0.00 0.10; Mo 0.00 -4.20 -2.08; Mo 0.00 -4.28 1.98; Mo 2.23 3.14 2.75; Mo -2.23 3.14 2.75; Mo -2.23 3.24 -2.78; Mo 2.23 3.24 -2.78; Mo -2.23 -1.05 4.23; Mo 2.23 -1.05 4.23; Mo -2.23 -0.95 -4.27; Mo 2.23 -0.95 -4.27; Mo -4.45 -2.63 -0.05; Mo 2.25 -4.72 0.18; Mo -2.26 -4.72 0.18; Mo -4.46 2.63 1.34; Mo -4.45 2.73 -1.39; Mo -4.45 -1.50 -2.78; Mo 4.46 -1.59 2.73; Mo -2.23 -3.62 -3.49; Mo 2.23 -3.62 -3.49; Mo 2.23 -3.71 3.43; Mo -2.23 -3.71 3.43; Mo 0.00 3.68 4.23; Mo -2.22 1.55 4.94; Mo 2.23 1.55 4.94; Mo 0.00 3.77 -4.28; Mo -2.23 1.65 -4.99; Mo 2.23 1.65 -4.99; Mo 4.46 1.01 3.43; Mo 0.00 -0.55 5.69; Mo -4.45 1.12 -3.48; Mo 0.00 -0.44 -5.75; Mo 0.00 -3.17 4.92; Mo 0.00 -3.07 -4.99; Mo -4.45 -4.18 -2.07; Mo 4.46 -4.27 1.97; Mo 0.00 2.06 6.40; Mo 0.00 2.17 -6.45; Mo -4.46 3.67 4.23; Mo -4.46 3.77 -4.28; Mo -4.46 -0.55 5.69; Mo 2.23 -2.66 6.40; Mo -2.23 -2.66 6.40; Mo -4.46 -0.44 -5.75; Mo -2.23 -2.56 -6.45; Mo 2.23 -2.56 -6.45; Mo 4.46 -3.17 4.93; Mo -4.46 -3.07 -4.99; Mo -2.23 4.18 5.69; Mo 2.23 4.18 5.69; Mo -2.23 4.28 -5.74; Mo 2.23 4.28 -5.75; Mo -2.23 -0.02 7.20; Mo 2.23 -0.02 7.20; Mo -2.23 0.09 -7.24; Mo 2.23 0.09 -7.24; Mo -4.46 2.07 6.40; Mo -4.45 2.17 -6.45; Mo 0.00 -2.13 7.90; Mo 0.00 -2.02 -7.96; Mo 0.00 4.71 7.20; Mo 0.00 -4.64 -7.25; Mo 2.23 2.60 7.91; Mo -2.23 2.60 7.91; Mo 0.00 0.49 8.66; Mo -2.23 2.70 -7.96; Mo 2.23 2.70 -7.96; Mo 0.00 0.61 -8.72; Mo -4.46 -2.13 7.90; Mo -4.45 -2.02 -7.96; Mo -4.46 4.71 7.20; Mo -4.45 -4.64 -7.25; Mo -4.46 0.49 8.66; Mo -2.23 -1.63 9.38; Mo 2.23 -1.63 9.38; Mo -2.23 -1.52 -9.42; Mo 2.23 -1.52 -9.42; Mo -4.45 0.61 -8.72; Mo 0.00 3.10 9.38; Mo -2.23 -4.23 8.66; Mo 2.23 -4.23 8.66; Mo -2.23 -4.12 -8.72; Mo 2.23 -4.12 -8.72; Mo 0.00 3.21 -9.42; Mo -2.23 1.03 10.16; Mo 2.23 1.03 10.17; Mo -2.23 1.14 -10.21; Mo 2.23 1.14 -10.21; Mo 0.00 -3.69 10.17; Mo 0.00 -3.59 -10.22; Mo -4.46 3.10 9.37; Mo -4.45 3.21 -9.42; Mo 0.00 -1.09 10.87; Mo 0.00 -0.99 -10.91; Mo -2.23 3.63 10.88; Mo 2.23 3.64 10.88; Mo 0.00 1.61 11.58; Mo -4.45 -3.69 10.16; Mo -4.45 -3.59 -10.22; Mo -2.23 3.74 -10.91; Mo 2.23 3.74 -10.91; Mo -4.45 -1.09 10.87; Mo 0.00 1.70 -11.68; Mo -4.45 -0.99 -10.91; Mo -2.23 -3.12 11.58; Mo 2.23 -3.12 11.58; Mo -2.23 -3.02 -11.68; Mo 2.23 -3.02 -11.68; Mo -2.23 -0.57 12.26; Mo 2.23 -0.57 12.26; Mo -4.46 1.61 11.58; Mo -2.23 -0.46 -12.31; Mo 2.23 -0.46 -12.31; Mo -4.46 1.70 -11.68; Mo 0.00 4.15 12.26; Mo 0.00 4.27 -12.31; Mo 0.00 0.05 13.60; Mo -4.46 4.15 12.26; Mo 0.00 -2.58 -13.47; Mo -4.46 4.27 -12.31; Mo -2.23 2.15 -13.47; Mo 2.23 2.15 -13.47; Mo -4.46 0.05 13.60; Mo -4.46 -2.58 -13.47; Mo -2.23 -4.68 13.60; Mo 2.23 -4.68 13.60"}, "run_times": ["relaxations with the learned potential PET-MAD, which propose the guest's sites, 3 runs (128 to 144 atoms): 99 to 194 s each on 16 vCPUs (AMD EPYC).", "r²SCAN relaxation, 13 runs (128 to 144 atoms): 177 to 1,135 s each on 8 vCPUs (AMD EPYC).", "r²SCAN single point, with a search for lower electronic states, in the DFT code (128 atoms): 340 s on 16 vCPUs (AMD EPYC).", "r²SCAN single point, with a search for lower electronic states, in the DFT code, 8 runs (128 to 144 atoms): 35 to 88 s each on one H200.", "PBEsol stresses of the perfect crystal, for its lattice, in the DFT code (1 atoms): 5 s on 16 vCPUs (AMD EPYC).", "PBEsol single point, with a search for lower electronic states, in the DFT code, 6 runs (128 to 144 atoms): 21 to 38 s each on one H200.", "RPBE stresses of the perfect crystal, for its lattice, in the DFT code (1 atoms): 4 s on 16 vCPUs (AMD EPYC).", "RPBE single point, with a search for lower electronic states, in the DFT code, 5 runs (128 to 144 atoms): 19 to 40 s each on one H200.", "RPBE single point, with a search for lower electronic states, in the DFT code (128 atoms): 17 s on one H100.", "r²SCAN single point, with a search for lower electronic states, in the DFT code, 3 runs (144 atoms): 59 to 96 s each on one H100.", "r²SCAN relaxation, 4 runs (144 to 145 atoms): 18 to 22 s each on one H200.", "r²SCAN relaxation (144 atoms): 27 s on one H100."]}